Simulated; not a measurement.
{"title": "Sb dissolved in tetragonal Mo₂N", "series": ["Guests in tetragonal Mo₂N, between the sites", "Guests in tetragonal Mo₂N, on the Mo site", "Guests in tetragonal Mo₂N, on the N site", "Sb in conducting nitrides, between the sites", "Sb in conducting nitrides, on a metal's site", "Sb in conducting nitrides, on a non-metal's site"], "method": "Plane-wave PAW DFT in our DFT code, in a neutral periodic cell of the ideal crystal, of fixed size, at 0 K, with no zero-point energy or spin–orbit coupling. The learned potentials PET-MAD-S 1.6 and PET-OMat-S 1.0 proposed starting structures, and give none of the values. r²SCAN relaxed them with quicker settings: a 2×2×2 k-mesh, a smearing of 0.2 eV, coarser grids, larger cores for a host's late metals, and plane waves that fade out around 390 eV. r²SCAN's energies are single points at those structures, on a 6×6×6 mesh (interpolated from a coarser one) with that cutoff at 510 eV and a search for lower electronic and magnetic states, and are extrapolated from a smearing of 0.1 eV to none. PBEsol, RPBE and optB86b-vdW gave single points on the coarse mesh, with spin only where r²SCAN has moments and with those structures stretched to each one's own lattice, and take r²SCAN's correction for the mesh.", "definitions": "A solution energy is that of putting one guest atom in the crystal, and is positive where that costs energy. The guest comes from rhombohedral Sb. A removed host atom joins its own pure element (body-centred cubic Mo; N₂ gas), so energies for different sites aren't for one equilibrium. A relaxation volume is by how much the defect would swell the crystal at a fixed shape (which the bulk modulus also assumes), from the cell's pressure. The strain energy is roughly what that swelling would take off the solution energy, and hasn't been taken off.", "known_errors": "These solution energies haven't been checked against measurements. In tests, a final mesh 1.6 times as dense moved 9 solution energies by 0.03 eV on average (0.9% of their size, and 0.06 eV at most). Cells of twice the size moved 15 solution energies by 0.05 eV on average (1.4% of their size, and 0.19 eV at most). VASP in our DFT code's place moved 9 solution energies by 0.01 eV on average (0.3% of their size, and 0.03 eV at most).", "doubts": ["Some of these results are doubtful; see the notes after them."], "host": {"name": "tetragonal Mo₂N", "structure": "β-Mo₂N type, which is rock salt with ordered vacancies on half the nitrogen sites", "space_group": "I4_1/amd (141)", "r²SCAN lattice constants, Å": [4.254, 4.254, 7.929], "r²SCAN bulk modulus, GPa": 318, "supercell": "96 sites, at least 11.63 Å from their images", "formation energy, eV per atom": {"r²SCAN": -0.32, "PBEsol": -0.41, "RPBE": -0.14, "optB86b-vdW": -0.39}, "r²SCAN mean Bader charges, e": {"Mo": 0.79, "N": -1.57}}, "sites": {"on the Mo site": {"solution energy, eV": {"against pure Mo": {"r²SCAN": 2.86, "PBEsol": 2.8, "RPBE": 2.72, "optB86b-vdW": 2.78}}, "agreement": "r²SCAN, PBEsol, RPBE and optB86b-vdW put it from 2.72 to 2.86 eV, a spread of 5% of r²SCAN's value.", "in r²SCAN": {"guest's nearest atoms' distances, Å": {"N": [2.34, 2.34, 2.62], "Mo": [2.74, 2.74, 2.81, 2.81, 3.01, 3.01]}, "guest's Bader charge, e": 0.33, "guest's Bader volume, Å³": 17.5, "guest's moment, μB": 0.0, "relaxation volume, Å³": 6.6, "those distances in the perfect crystal, Å": {"N": [2.09, 2.13, 2.13]}, "guest's distance from the site, Å": 0.38, "largest move of a host atom, Å": 0.2, "strain energy of the fixed cell, eV": 0.04, "atoms around the guest (x y z from it, Å)": "N 0.00 -2.28 0.52; N 0.00 2.28 0.52; N 0.00 0.00 2.62; Mo -2.28 0.00 -1.51; Mo 2.28 0.00 -1.51; Mo 0.00 2.28 -1.63; Mo 0.00 -2.29 -1.64; Mo 2.04 0.00 2.22; Mo -2.04 0.00 2.22; Mo -2.12 2.26 0.63; Mo 2.12 2.26 0.64; Mo 2.12 -2.27 0.64; Mo -2.12 -2.27 0.64; Mo 0.00 -0.01 -3.28; N 2.13 2.13 -1.45; N -2.13 -2.14 -1.45; N 2.13 -2.14 -1.45; N -2.13 2.13 -1.45; Mo 0.00 -2.13 2.60; Mo 0.00 2.13 2.60"}}, "on the N site": {"solution energy, eV": {"against pure N": {"r²SCAN": 8.31, "PBEsol": 8.59, "RPBE": 7.47, "optB86b-vdW": 8.41}}, "agreement": "r²SCAN, PBEsol, RPBE and optB86b-vdW put it from 7.47 to 8.59 eV, a spread of 13% of r²SCAN's value.", "in r²SCAN": {"guest's nearest atoms' distances, Å": {"Mo": [2.43, 2.43, 2.52, 2.52, 2.57, 2.57, 3.06, 3.07], "N": [2.89, 2.89, 3.15]}, "guest's Bader charge, e": -0.55, "guest's Bader volume, Å³": 17.9, "guest's moment, μB": 0.0, "relaxation volume, Å³": 24.2, "those distances in the perfect crystal, Å": {"Mo": [2.09, 2.09, 2.13, 2.13, 2.13, 2.13]}, "guest's distance from the site, Å": 0.35, "largest move of a host atom, Å": 0.64, "strain energy of the fixed cell, eV": 0.51, "atoms around the guest (x y z from it, Å)": "Mo -0.56 2.35 0.18; Mo 2.36 -0.56 -0.17; Mo -0.25 -0.33 -2.48; Mo -0.32 -0.26 2.49; Mo -2.56 -0.25 -0.04; Mo -0.24 -2.56 0.04; N 1.87 -0.27 -2.19; N -0.26 1.86 2.20; Mo 1.76 1.80 -1.74; Mo 1.81 1.76 1.74; N -2.31 -0.24 -2.13; N -0.23 -2.32 2.13"}}, "added, as an interstitial": {"solution energy, eV": {"r²SCAN": 7.39, "PBEsol": 7.22, "RPBE": 6.86, "optB86b-vdW": 7.07}, "agreement": "r²SCAN, PBEsol, RPBE and optB86b-vdW put it from 6.86 to 7.39 eV, a spread of 7% of r²SCAN's value.", "in r²SCAN": {"form": "The guest lies off the sites, 1.88 Å from the nearest.", "guest's nearest atoms' distances, Å": {"Mo": [2.44, 2.44, 2.49, 2.49, 2.56, 2.57], "N": [2.84, 2.93, 2.93, 2.99, 2.99, 3.0, 3.01, 3.14]}, "guest's Bader charge, e": -0.28, "guest's Bader volume, Å³": 17.2, "guest's moment, μB": 0.0, "relaxation volume, Å³": 27.8, "atoms around the guest (x y z from it, Å)": "Mo 0.14 -0.40 -2.41; Mo 0.41 -0.13 2.41; Mo -2.49 -0.11 0.00; Mo 0.11 2.49 0.00; Mo 0.12 -2.56 -0.11; Mo 2.56 -0.11 0.11; N -2.00 2.01 0.00; N -1.98 -0.14 -2.16; N 0.15 1.98 2.16; N -2.02 -2.20 0.08; N 2.20 2.02 -0.08; N 0.13 -2.20 2.04; N 2.21 -0.13 -2.04; N 2.22 -2.22 0.00", "strain energy of the fixed cell, eV": 0.67}}}, "notes_on_the_results": {"doubts": ["With the quicker settings the perfect supercell distorts by itself, and gains 0.18 eV. Its defects may distort it differently, so their energies are uncertain by about that much.", "In r²SCAN this ideal crystal would gain by forming vacancies at any chemical potentials, so a real one probably differs from it, and nothing is given for an equilibrium."]}, "run_times": ["r²SCAN relaxation of the perfect supercell, in our DFT code (96 atoms): 57 s on 16 vCPUs (AMD EPYC).", "r²SCAN single points at the full cutoff, on the fine mesh with a search for lower electronic states, and on the coarse mesh, in our DFT code (96 atoms): 766 s on 16 vCPUs (AMD EPYC).", "single points in PBEsol, RPBE, optB86b-vdW, in our DFT code (96 atoms): 130 s on 8 vCPUs (AMD EPYC).", "relaxations of a reference crystal or molecule in each functional, in our DFT code, 8 runs (1 to 6 atoms): 6 to 93 s each on 8 vCPUs (AMD EPYC).", "a search for single sites' forms with the learned potential PET-OMat-S 1.0, which only proposes structures, 2 runs (96 atoms): 48 to 80 s each on 4 vCPUs (AMD EPYC).", "r²SCAN relaxations of one site, in our DFT code, 2 runs (96 atoms): 149 to 433 s each on 8 vCPUs (AMD EPYC 9755).", "r²SCAN single points at the full cutoff, on the fine mesh with a search for lower electronic states, and on the coarse mesh, in our DFT code, 5 runs (96 to 97 atoms): 36 to 48 s each on one H100.", "single points in PBEsol, RPBE, optB86b-vdW, in our DFT code, 3 runs (96 to 97 atoms): 11 to 24 s each on one H100.", "a search for forms and paths with the learned potential PET-OMat-S 1.0, which only proposes structures (97 atoms): 923 s on 8 vCPUs (Intel Xeon).", "a stretch of the search for the lowest path, which is many r²SCAN relaxations and elastic bands, in our DFT code (97 atoms): 578 s on one H100."]}